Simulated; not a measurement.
{"formula": "Sn4I7Br", "space_group": "P3m1", "property": "band gap", "method": {"name": "HSE06, without phonons or spin–orbit coupling, but for the values that name the coupling", "program": "dft", "known_error": "In our tests on 31 oxides and halides of Zn, Cd, Ga, In, Ge, Sn or Sb, HSE06's gap was nearly always narrower than the measured one, by 0.55 eV on average."}, "notes": ["The change that spin–orbit coupling makes to the gap is from HSE06 made self-consistent with it."], "structure": {"cell": {"a": 4.456, "c": 27.732}, "sites": [["Sn", "1a", 0, 0, 0], ["Sn", "1a", 0, 0, 0.2549], ["Sn", "1b", "1/3", "2/3", 0.4909], ["Sn", "1b", "1/3", "2/3", 0.7452], ["I", "1a", 0, 0, 0.5585], ["I", "1a", 0, 0, 0.8128], ["I", "1b", "1/3", "2/3", 0.0676], ["I", "1c", "2/3", "1/3", 0.187], ["I", "1c", "2/3", "1/3", 0.4236], ["I", "1c", "2/3", "1/3", 0.6778], ["I", "1c", "2/3", "1/3", 0.9326], ["Br", "1b", "1/3", "2/3", 0.3112]], "relaxed_in": "r²SCAN+rVV10", "starting_structure": "a guess, made by putting other elements into another crystal's structure, and relaxing or resizing it with learned potentials"}, "values": {"band_gap_eV": 2.2, "gap_type": "direct", "valence_top_at": "Γ", "conduction_bottom_at": "Γ", "least_direct_gap_eV": 2.2, "band_gap_with_spin_orbit_eV": 2.0, "least_direct_gap_with_spin_orbit_eV": 2.0}, "ground_state": {"method": "r²SCAN+rVV10", "program": "dft", "energy_above_hull_meV_per_atom": 10, "band_gap_eV": 1.81, "band_gap_with_spin_orbit_eV": 1.64, "magnetic_order": "none"}, "run_times": {"this_property": ["HSE06 single point with band energies, 2 runs (12 atoms): 1.8 min (25 k-points, bands at 4 k-points) and 2.0 min (16 k-points, bands at 1 k-point) on 16 vCPUs (Intel Xeon).", "HSE06+SOC single point with band energies (12 atoms, 16 k-points, bands at 1 k-point): 4.9 min on 32 vCPUs (Intel Xeon).", "Together these used 3.7 vCPU-hours."]}}